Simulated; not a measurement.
{"reaction": "Pt(CH3)2(cod) + F → Pt(cyclo[CH2CH2CHCHCH2CHCHCH])(CH3)2 + HF", "what": "Abstraction in the gas: F takes H from C.", "abbreviations": {"cod": "1,5-cyclooctadiene, C8H12"}, "about": "One reaction of two uncharged molecules in the gas. The first is a precursor for atomic layer or chemical vapour deposition, a fragment of one or the product of its earlier exchanges, and the other a co-reactant, etchant, by-product or radical that it may meet. Such reactions run where doses overlap, and are only analogues of those on a surface. The reaction was listed by rule, so the same pair may react faster in another way, and its molecules may never have been made. Each is taken as a monomer, though some, such as BH3 and many of Al's, dimerise. Formulas show which atoms are joined, and no multiple bonds.", "method": {"program": "PySCF 2.15.1, in Gaussian basis sets with density fitting. Elements beyond Kr have scalar-relativistic core potentials, and lighter ones no relativity.", "search": "The learned potential OrbMol-v2 searched each molecule's shapes, conformers and spins. It sought the path from random guesses with the bonds half made, and by drawing the free molecules together, and followed each saddle down on both sides. Isomers of one complex are taken to interconvert freely.", "structures": "The lowest few forms of each molecule and the lowest path's saddles were relaxed in ωB97X-D3(BJ), in def2-TZVP with def2-SVP on C and H. So were that path's intermediates, and the reactants' complex and the deepest one where the potential binds them by over 34 kJ/mol, in one whole spin. That functional also gave the harmonic vibrations (by finite differences), the dipoles, the Mayer bond orders and the Hirshfeld charges, whose free atoms are spherical, spin-restricted Hartree–Fock ones.", "energies": "Single points on those structures in def2-TZVPD, with no counterpoise correction. ωB97M-V is the main method, and each molecule has the spin that is lowest in it. Open shells are unrestricted, and so is a singlet saddle, pair's complex or molecule with a partly filled d shell, where ωB97X-D3(BJ) finds that lower. Those states were tested for stability only in that functional, from which the others start. The d⁰ molecules of Cr, Ru and Os were tested too, unless a doubt says otherwise, but are taken as open shells only where all four functionals prefer that by 8 kJ/mol or more, since exact exchange favours it. Other singlet molecules are restricted and untested. r²SCAN has no exact exchange, and usually puts barriers too low. Spin–orbit coupling is left out, but for the levels of free O, OH and halogen atoms, which are from separate first-order PBE0 runs in our DFT code.", "thermal_terms": "Ideal gases at 1 bar, of rigid rotors with unscaled harmonic vibrations, each in one conformer. The entropy of modes under about 100 cm⁻¹ is damped by Grimme's formula. All the methods share these terms.", "rates": "Transition-state theory from the free reactants over each saddle, with Eckart's tunnelling. That is in series with their meeting, as hard spheres 5 Å across, and with the products' parting, by detailed balance with such a meeting (or for a single product, with its falling apart at kT/h). They're forward rates, in the limit of high pressure, with any complex in a steady state. An error of 10 kJ/mol changes one eightfold at 300 °C. The shared entropies' error can be tenfold too, and isn't in the spread."}, "known_errors": ["Against measurements on small molecules, ωB97M-V missed three of our five marks. Its reaction enthalpies are off by 7 kJ/mol on average (8%) in 27 cases with no transition metal, which passed, and by 20 (24%) in 14 with one, which missed. Its 16 rates of abstraction are off threefold on average, which passed. Its 12 other rates are off twentyfold, and their changes between like cases by 106%, which missed. The worst are its only two of transition metals: Ti(NMe2)4 with NH3 is ten million times too slow, for no known reason, and Fe(CO)4 with H2, which changes spin, 20,000 times too fast. Its 20 activation energies are off by 7 kJ/mol (42%), which missed. In that order CCSD(T), which lacks that Ti case, is off by 6%, 16%, elevenfold, eightfold and 21%. Four more cases have no calculated rate. Nearly all the rates are of silanes and germanes, and none is of Mo, W, Ru, Rh or Ir, nor of an exchange between centres, a silylation, an addition to an oxo or a transfer of O.", "In 47 random cases with a rate, most of them small, a separate search from other random starts gave one over ten times higher in 1 (2%), by 300,000 times, and over ten times lower in 2.", "DFT refines only the potential's lowest saddle for a stage, unless that fails. "], "molecules": {"Pt(CH3)2(cod)": {"spin": "singlet", "reacting_bonds": ["C–H 1.11 Å, order 0.94"], "charges_e": ["Pt +0.36", "C -0.07"], "dipole_D": 3.82, "symmetry_number": 2}, "F": {"spin": "doublet", "dipole_D": 0.0, "symmetry_number": 1}, "Pt(cyclo[CH2CH2CHCHCH2CHCHCH])(CH3)2": {"spin": "doublet", "charges_e": ["Pt +0.35"], "dipole_D": 3.62, "symmetry_number": 1}, "HF": {"spin": "singlet", "reacting_bonds": ["F–H 0.93 Å, order 0.97"], "charges_e": ["F -0.22"], "dipole_D": 1.9, "symmetry_number": 1}}, "reaction_enthalpy_at_298_K_kJ_mol": {"ωB97M-V": -186.8, "PW6B95-D3(BJ)": -195.2, "PBE0-D3(BJ)": -190.5, "r²SCAN-D4": -204.6, "range": "17.8 kJ/mol, 9% of their mean size", "signs": "agree"}, "of_which_zero_point_kJ_mol": -12.8, "reaction_entropy_at_298_K_J_mol_K": 31.0, "ωB97M-V_reaction_free_energy_at_1_bar_kJ_mol": {"100 °C": -198.4, "200 °C": -201.6, "300 °C": -204.9, "400 °C": -208.2}, "paths": [{"whole_spin": "doublet", "tries": 80, "path": "The lowest found. A lower one may exist.", "stages": [{"no_saddle_in_DFT": "On the potential the free reactants can fall together into the products' complex with no barrier. ωB97X-D3(BJ) single points at 16 places on that approach, from +6 to -177 kJ/mol over those molecules in their lowest spins, rise by 11 kJ/mol, so there may be a barrier of up to about that, but a search from their top found no saddle of this reaction."}], "lowest_complexes_found": [{"what": "the products' complex", "enthalpy_over_the_free_reactants_at_298_K_kJ_mol": {"ωB97M-V": -216.9, "PW6B95-D3(BJ)": -223.7, "PBE0-D3(BJ)": -221.8, "r²SCAN-D4": -240.0, "range": "23.1 kJ/mol, 10% of their mean size", "signs": "agree"}, "entropy_at_298_K_J_mol_K": -91.8, "parting": ["C–H 2.94 Å, order 0.00"], "forming": ["F–H 0.95 Å, order 0.85"], "charge_on_the_first_reactants_atoms_e": 0.24, "spin_on_them": 1.0}, {"what": "the reactants' complex", "enthalpy_over_the_free_reactants_at_298_K_kJ_mol": {"ωB97M-V": -186.9, "PW6B95-D3(BJ)": -183.8, "PBE0-D3(BJ)": -175.7, "r²SCAN-D4": -206.0, "range": "30.3 kJ/mol, 16% of their mean size", "signs": "agree"}, "entropy_at_298_K_J_mol_K": -117.6, "parting": ["C–H 1.10 Å, order 0.92"], "forming": ["F–H 2.37 Å, order 0.00"], "other_bonds_between_the_two": ["Pt–F 2.11 Å, order 0.66"], "charge_on_the_first_reactants_atoms_e": 0.37, "spin_on_them": 0.77}]}], "rates": {"no_saddle": "The methods enter only by the reaction's free energy, so their agreement says nothing of the rate's error.", "°C": [100, 200, 300, 400], "log10_rate_constant_cm3_per_molecule_and_s": {"hard spheres": [-9.3, -9.2, -9.2, -9.2]}, "ωB97M-V_log10_chance_per_collision": [0.0, 0.0, 0.0, 0.0], "ωB97M-V_limited_at_300_°C_by": "the reactants' meeting, so this is only a ceiling, and the need to line up can make the real rate far lower"}, "doubts": ["Some of these results are doubtful; see the notes after them."], "notes_on_the_results": {"doubts": ["A stage of the doublet path has no saddle in DFT, and its rate takes that stage to be no bottleneck."]}, "run_times": ["search over shapes, conformers and spins, with the learned potential OrbMol-v2, 2 runs (28 to 29 atoms): 116 to 180 s each on 16 vCPUs (AMD EPYC).", "ωB97X-D3(BJ) relaxations and vibrations, and single points in four functionals, in PySCF, 2 runs (28 to 29 atoms): 2,460 to 5,615 s each on 8 vCPUs (AMD EPYC).", "ωB97X-D3(BJ) relaxations and vibrations, and single points in four functionals, in PySCF, 2 runs (1 to 2 atoms): 7 to 10 s each on 4 vCPUs (AMD EPYC, Intel Xeon).", "search over shapes, conformers and spins, with the learned potential OrbMol-v2 (2 atoms): 12 s on 4 vCPUs (AMD EPYC).", "search for a reaction's path, with the learned potential OrbMol-v2 (30 atoms): 1,851 s on 16 vCPUs (AMD EPYC).", "ωB97X-D3(BJ) single points along a path, and a saddle search from its top, in PySCF (30 atoms): 31,122 s on 16 vCPUs (AMD EPYC).", "ωB97X-D3(BJ) relaxation of a complex, its vibrations, and single points in four functionals, in PySCF, 2 runs (30 atoms): 4,827 to 8,327 s each on 16 vCPUs (AMD EPYC)."]}